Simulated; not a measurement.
{"material": "I4/mcm Mo₅Ge₃(101) on Cm B₄C(010)", "family": "metals on semiconductors and insulators", "design": {"substrate": "B4C", "film": "Mo5Ge3", "fit": 1}, "method": "One abrupt interface between two stoichiometric slabs in vacuum, at 0 K, with the film strained to the substrate. Indices are on the axes of each space group's standard setting. Each crystal was relaxed beforehand in r²SCAN+rVV10 in VASP. The learned potential PET-MAD ranked its faces and endings, and with D3 chose the arrangement, and but for magnetic metals and some other magnets set the film's thinning and inner displacements and each slab's far face, which DFT holds as they are. r²SCAN+rVV10 in our DFT code (PAW, 480 eV, dipole correction) relaxed up to 6 Å on each side of the interface, and the same atoms of each slab alone, for up to three pairs of endings. The values are those of the pair with the highest work of separation less the cost of its two cuts, which is the potential's less what the bare slabs gain in DFT. Band edges are those of the unstrained bulk crystals in HSE06, plus any spin–orbit shift from r²SCAN in VASP, lined up by the atoms' potentials in each slab's middle, and followed to the interface along any field there.", "check_against_measurements": {"summary": "The barriers were compared with published measurements on 249 pairs, whatever face was measured and with a pair's two barriers related by its measured gap, and were 0.45 eV off for electrons and 0.53 for holes (root mean square), with the largest misses on wide gaps. Their differences between two substrates under one metal beat predicting none, though for electrons only narrowly without the gaps of over 5 eV, but those between two metals on one substrate didn't: they were 0.44 eV off against 0.38, though 70% of those measured at 0.2 eV or more had the right sign. The works were compared with those of 62 pairs, mostly from liquid drops on ceramics or glass and then raised by 28% (the median by which the solid metals' calculated surface energies exceed their liquids' measured surface tensions), and were 0.76 J/m² too high on average, most of all on nitrides, SiC and diamond, and their differences were worse than predicting none (1.04 against 0.54 J/m²). The dipole is unchecked. Where two metals' barriers were calculated to differ by 0.65 eV or more, the measured difference was typically a third of that, so a ranking of metals is the calculation's, and may not hold in real contacts. The 25 electron barriers that were calculated at 0.6 eV or less, with 1.5 eV or more for holes, were 0.5 eV too low on average. About a fifth of the library was added after this comparison: most of its magnets, ordered alloys and semimetals, every crystal of over 24 atoms, and those with Pr, Nd or a noble gas. Eleven electron barriers with those metals, seven of them Cr's, were then 0.77 eV off, or 0.43 without Cr on BN, which was 2.2 eV too low. Three more were stopped unfinished.", "properties": {"electron barrier": {"bar": "missed, with an error in a change of substrate of 0.63 eV, against a bar of 0.40 and 1.31 for predicting no change", "least_change_taken_as_resolved": "0.65 eV"}, "hole barrier": {"bar": "missed, with an error in a change of substrate of 0.80 eV, against a bar of 0.40 and 1.71 for predicting no change", "least_change_taken_as_resolved": "0.8 eV"}}, "failed": {"a barrier's change between two metals on one substrate": "an error of 0.44 eV, against a bar of 0.40 and 0.38 for predicting no change", "work of separation": "an error in a change of 1.04 J/m², against a bar of 0.45 and 0.54 for predicting no change"}}, "known_limit": "Against measurements of liquid metals on crystals with a gap, this method's works of separation did worse than predicting no change. They are those of ideal, clean faces, and can be many times the measured ones, above all on diamond, SiC and nitrides.", "warnings": ["B₄C is a small ordered cell, which stands for a crystal whose mixed atoms are usually disordered. Its gap and band edges may differ from a random one's by a few tenths of an eV.", "Real boron carbide's gap is much narrower than any ordered cell's.", "Nothing tests how far the two crystals would react in time, or whether this interface could be grown. Other faces, endings or oxygen contents can give very different values."], "caution": "Some of these results are doubtful; see the notes after them.", "substrate": {"formula": "B4C", "space_group": "Cm", "lattice_lengths_A": [8.747, 5.592, 5.041], "face": "(010)", "cells_in_the_ending": 1, "outer_planes_before_relaxing": "B₂, B₂ at 0.5 Å, B₄C₃ at 1.4 Å, B₂ at 2.3 Å", "on_the_relaxed_bare_face": "each element's outermost atom lies at a depth of 0.0 Å for B and 1.3 Å for C", "hse06_gap_eV": 3.78, "r2scan_rvv10_gap_without_spin_orbit_coupling_eV": 3.19, "spin_orbit_coupling_included": false, "bare_ionisation_energy_eV": 6.05, "bare_electron_affinity_eV": 2.27}, "film": {"formula": "Mo5Ge3", "space_group": "I4/mcm", "lattice_lengths_A": [9.832, 9.832, 4.953], "face": "(101)", "cells_in_the_ending": 1, "outer_planes_before_relaxing": "Mo, Mo at 0.7 Å, MoGe at 1.2 Å, Mo₂Ge at 1.5 Å", "on_the_relaxed_bare_face": "each element's outermost atom lies at a depth of 0.0 Å for Mo and 0.2 Å for Ge", "note": "The lattice lengths are the unstrained crystal's, and the bare levels the strained film's.", "bare_work_function_eV": 4.31}, "fit": "2 cells of Mo₅Ge₃(101) on 3 of B₄C(010), with [1-1-1] along [101], in 115.9 Å² and 366 atoms; the film is strained by +4.6% and +2.5% in the plane and −2.3% along its normal", "values": {"electron_barrier_eV": 2.16, "hole_barrier_eV": 1.63, "work_of_separation_J_per_m2": 3.77, "shortest_distance_across_A": 2.06, "interface_dipole_eV": -0.12}, "standard_errors": {"work_of_separation_J_per_m2": 0.35, "electron_barrier_eV": 0.24, "hole_barrier_eV": 0.24, "interface_dipole_eV": 0.27, "shortest_distance_across_A": 0.02}, "definitions": {"electron_barrier_eV": "The substrate's conduction edge less the Fermi level.", "hole_barrier_eV": "The Fermi level less the substrate's valence edge.", "work_of_separation_J_per_m2": "The energy to part the interface into two relaxed slabs, with the film still strained.", "shortest_distance_across_A": "The shortest distance between an atom of the substrate and one of the film.", "interface_dipole_eV": "How far joining raises the film's levels against the substrate's, from where a common vacuum level puts them.", "standard_errors": "Rough allowances for tied endings, a field in a slab, charge in r²SCAN's bands or a semimetal's gap on the k-mesh. They aren't statistical, and leave out the method's own error."}, "search": ["the learned potential PET-MAD, with D3's dispersion, relaxed 96 placings of 6 pairs of endings, and has a work of separation of 3.99 J/m² for this one", "B₄C ends, before relaxing and in one cell of its face, in B₂, B₂ at 0.5 Å, B₄C₃ at 1.4 Å, B₂ at 2.3 Å", "Mo₅Ge₃ ends, before relaxing and in one cell of its face, in Mo, Mo at 0.7 Å, MoGe at 1.2 Å, Mo₂Ge at 1.5 Å"], "other_endings": ["in the same DFT with Mo₅Ge₃ ending in Mo, MoGe at 0.5 Å, Mo₂Ge at 0.8 Å, Ge at 1.1 Å, which ranks 0.26 J/m² behind: electron barrier 2.12 eV, hole barrier 1.66 eV, dipole +0.03 eV and work of separation 3.45 J/m², with a bare work function of 4.43 eV for Mo₅Ge₃ and Ge–B nearest across (its joined cell's furthest atom, of Ge, moved 1.18 Å; less sure, for states deep in a bare slab's gap)", "in the same DFT with B₄C ending in B, B₂ at 0.5 Å, B at 1.0 Å, B₄C₃ at 1.9 Å (the cut goes through a plane of B₂, and leaves it partly filled, with B), which ranks 0.36 J/m² behind: electron barrier 2.63 eV, hole barrier 1.15 eV, dipole −0.66 eV and work of separation 3.06 J/m², with a bare ionisation energy of 6.12 eV for B₄C and Mo–B nearest across (its joined cell's furthest atom, of Mo, moved 1.02 Å; less sure, for states deep in a bare slab's gap)", "another pair of endings ties with the first, in this ranking or in the potential's alone, so its values could have come first"], "bonding": "shortest distance across 2.06 Å (Mo–B, the film's atom first); contacts within 1.17 times their covalent radii and 0.7 Å of both atoms' shortest: Mo–B 25.0 per nm² at 2.06–2.78 Å, Ge–B 3.4 per nm² at 2.16–2.35 Å, Ge–C 0.9 per nm² at 2.16 Å, Mo–C 4.3 per nm² at 2.18–2.59 Å", "structure": {"cell_A": [[0.831, 7.666, 0.0], [-15.124, 0.0, 0.0], [0.0, 0.0, 43.2]], "symbols": "B B B B B B B B C C C B B B B B B B B B B B B C C C B B B B B B B B B B B B C C C B B B B B B B B B B B B C C C B B B B B B B B B B B B C C C B B B B B B B B B B B B C C C B B B B B B B B B B B B C C C B B B B B B B B B B B B C C C B B B B B B B B B B B B C C C B B B B B B B B B B B B C C C B B B B B B B B B B B B C C C B B B B B B B B B B B B C C C B B B B B B B B B B B B C C C B B B B B B B B B B B B C C C B B B B B B B B B B B B C C C B B B B B B B B B B B B C C C B B B B B B B B B B B B C C C B B B B B B B B B B B B C C C B B B B Ge Mo Mo Ge Mo Ge Mo Mo Ge Mo Mo Ge Mo Ge Mo Mo Ge Mo Mo Ge Mo Ge Mo Mo Ge Mo Mo Ge Mo Ge Mo Mo Ge Mo Mo Ge Mo Ge Mo Mo Ge Mo Mo Ge Mo Ge Mo Mo Ge Mo Mo Ge Mo Ge Mo Mo Ge Mo Mo Ge Mo Ge Mo Mo Ge Mo Mo Ge Mo Ge Mo Mo Ge Mo Mo Ge Mo Ge Mo Mo Ge Mo Mo Ge Mo Ge Mo Mo Ge Mo Mo Ge Mo Ge Mo Mo", "substrate_atoms": 270, "positions_from_the_learned_potential_A": [[-7.08, 4.87, 7.04], [-5.67, 5.7, 7.04], [-5.67, 4.17, 7.57], [-7.07, 6.41, 7.58], [-7.19, 3.76, 8.35], [-4.58, 5.27, 8.36], [-5.52, 6.82, 8.33], [-6.78, 1.48, 8.1], [-8.02, 5.3, 8.38], [-5.77, 0.56, 8.46], [-7.81, 2.39, 8.45], [-7.11, 6.59, 9.29], [-5.62, 4.01, 9.29], [-5.0, 1.02, 9.71], [-8.55, 1.91, 9.71], [-5.61, 5.76, 9.78], [-7.12, 4.85, 9.8], [-8.56, 0.2, 10.26], [-5.0, 2.72, 10.26], [-5.05, 0.01, 11.15], [-7.54, 1.41, 11.16], [-8.51, 2.93, 11.15], [-8.91, 5.32, 11.2], [-5.9, 1.5, 11.16], [-7.83, 4.38, 11.16], [-4.94, 6.26, 11.15], [-5.01, 2.73, 12.05], [-8.55, 0.19, 12.06], [-7.11, 4.85, 12.51], [-5.61, 5.76, 12.53], [-8.55, 1.92, 12.58], [-5.0, 1.02, 12.59], [-5.62, 4.02, 13.04], [-7.12, 6.57, 13.05], [-7.15, 3.83, 13.95], [-4.61, 5.25, 13.95], [-5.58, 6.77, 13.95], [-6.82, 1.49, 13.95], [-8.0, 5.34, 13.95], [-5.73, 0.56, 13.95], [-7.89, 2.44, 13.95], [-7.12, 6.57, 14.85], [-5.62, 4.02, 14.86], [-5.0, 1.02, 15.31], [-8.55, 1.92, 15.32], [-5.61, 5.76, 15.37], [-7.11, 4.85, 15.38], [-8.55, 0.19, 15.84], [-5.01, 2.73, 15.84], [-4.21, 7.66, 16.74], [-7.55, 1.42, 16.74], [-8.51, 2.94, 16.74], [-8.93, 5.32, 16.74], [-5.9, 1.51, 16.74], [-7.84, 4.39, 16.74], [-4.95, 6.27, 16.74], [-5.01, 2.73, 17.64], [-8.55, 0.19, 17.65], [-7.11, 4.85, 18.1], [-5.61, 5.76, 18.12], [-8.55, 1.92, 18.17], [-5.0, 1.02, 18.18], [-5.62, 4.02, 18.63], [-7.12, 6.57, 18.64], [-7.15, 3.85, 19.55], [-4.62, 5.23, 19.57], [-5.57, 6.76, 19.56], [-6.79, 1.5, 19.49], [-8.01, 5.34, 19.55], [-5.72, 0.55, 19.55], [-7.86, 2.44, 19.51], [-7.11, 6.56, 20.43], [-5.63, 4.02, 20.49], [-5.01, 1.0, 20.91], [-8.52, 1.95, 20.87], [-5.59, 5.73, 21.01], [-7.15, 4.88, 21.01], [-8.57, 0.2, 21.41], [-5.0, 2.73, 21.49], [-4.2, 7.57, 22.3], [-7.54, 1.48, 22.3], [-8.5, 3.0, 22.3], [-8.93, 5.39, 23.04], [-5.89, 1.47, 22.35], [-7.89, 4.49, 22.36], [-4.93, 6.19, 22.38], [-4.93, 2.59, 23.29], [-8.5, 0.24, 23.1], [-8.57, 1.95, 23.71], [-4.94, 0.91, 23.71], [-2.04, 4.87, 7.04], [-0.63, 5.7, 7.04], [-0.63, 4.17, 7.57], [-2.03, 6.41, 7.58], [-2.15, 3.76, 8.35], [0.46, 5.27, 8.36], [-0.48, 6.82, 8.33], [-1.74, 1.48, 8.1], [-2.98, 5.3, 8.38], [-0.73, 0.56, 8.46], [-2.77, 2.39, 8.45], [-2.07, 6.59, 9.29], [-0.58, 4.01, 9.29], [0.04, 1.02, 9.71], [-3.51, 1.91, 9.71], [-0.56, 5.76, 9.78], [-2.08, 4.85, 9.8], [-3.52, 0.2, 10.26], [0.04, 2.72, 10.26], [-0.0, 0.01, 11.15], [-2.5, 1.41, 11.16], [-3.47, 2.93, 11.15], [-3.87, 5.32, 11.2], [-0.86, 1.5, 11.16], [-2.79, 4.38, 11.16], [0.1, 6.26, 11.15], [0.03, 2.73, 12.05], [-3.51, 0.19, 12.06], [-2.07, 4.85, 12.51], [-0.57, 5.76, 12.53], [-3.51, 1.92, 12.58], [0.04, 1.02, 12.59], [-0.58, 4.02, 13.04], [-2.08, 6.57, 13.05], [-2.11, 3.83, 13.95], [0.43, 5.25, 13.95], [-0.54, 6.77, 13.95], [-1.78, 1.49, 13.95], [-2.96, 5.34, 13.95], [-0.69, 0.56, 13.95], [-2.85, 2.44, 13.95], [-2.08, 6.57, 14.85], [-0.58, 4.02, 14.86], [0.04, 1.02, 15.31], [-3.51, 1.92, 15.32], [-0.57, 5.76, 15.37], [-2.07, 4.85, 15.38], [-3.51, 0.19, 15.84], [0.03, 2.73, 15.84], [0.83, 7.66, 16.74], [-2.51, 1.42, 16.74], [-3.47, 2.94, 16.74], [-3.89, 5.32, 16.74], [-0.86, 1.51, 16.74], [-2.8, 4.39, 16.74], [0.09, 6.27, 16.74], [0.03, 2.73, 17.64], [-3.51, 0.19, 17.65], [-2.07, 4.85, 18.1], [-0.57, 5.76, 18.12], [-3.51, 1.92, 18.17], [0.04, 1.02, 18.18], [-0.58, 4.02, 18.63], [-2.08, 6.57, 18.64], [-2.13, 3.83, 19.55], [0.43, 5.25, 19.51], [-0.55, 6.75, 19.52], [-1.79, 1.47, 19.46], [-2.98, 5.3, 19.56], [-0.7, 0.54, 19.51], [-2.85, 2.42, 19.55], [-2.13, 6.52, 20.41], [-0.6, 4.02, 20.46], [0.04, 1.01, 20.82], [-3.49, 1.88, 20.91], [-0.63, 5.75, 20.95], [-2.12, 4.82, 21.02], [-3.52, 0.11, 21.38], [0.02, 2.71, 21.4], [-14.25, 7.62, 22.2], [-2.46, 1.29, 22.28], [-3.43, 2.88, 22.34], [-3.77, 5.35, 23.05], [-0.84, 1.42, 22.24], [-2.82, 4.34, 22.37], [0.1, 6.3, 22.21], [-0.03, 2.65, 23.13], [-3.46, 0.09, 23.17], [-3.4, 1.74, 23.72], [-0.0, 0.98, 23.7], [-12.12, 4.87, 7.04], [-10.71, 5.7, 7.04], [-10.72, 4.17, 7.57], [-12.11, 6.41, 7.58], [-12.23, 3.76, 8.35], [-9.62, 5.27, 8.36], [-10.57, 6.82, 8.33], [-11.82, 1.48, 8.1], [-13.07, 5.3, 8.38], [-10.82, 0.56, 8.46], [-12.85, 2.39, 8.45], [-12.15, 6.59, 9.29], [-10.66, 4.01, 9.29], [-10.04, 1.02, 9.71], [-13.59, 1.91, 9.71], [-10.65, 5.76, 9.78], [-12.16, 4.85, 9.8], [-13.6, 0.2, 10.26], [-10.05, 2.72, 10.26], [-10.09, 0.01, 11.15], [-12.58, 1.41, 11.16], [-13.55, 2.93, 11.15], [-13.95, 5.32, 11.2], [-10.94, 1.5, 11.16], [-12.87, 4.38, 11.16], [-9.98, 6.26, 11.15], [-10.05, 2.73, 12.05], [-13.59, 0.19, 12.06], [-12.15, 4.85, 12.51], [-10.65, 5.76, 12.53], [-13.59, 1.92, 12.58], [-10.04, 1.02, 12.59], [-10.66, 4.02, 13.04], [-12.16, 6.57, 13.05], [-12.19, 3.83, 13.95], [-9.66, 5.25, 13.95], [-10.62, 6.77, 13.95], [-11.86, 1.49, 13.95], [-13.04, 5.34, 13.95], [-10.78, 0.56, 13.95], [-12.93, 2.44, 13.95], [-12.16, 6.57, 14.85], [-10.66, 4.02, 14.86], [-10.04, 1.02, 15.31], [-13.59, 1.92, 15.32], [-10.65, 5.76, 15.37], [-12.15, 4.85, 15.38], [-13.59, 0.19, 15.84], [-10.05, 2.73, 15.84], [-9.25, 7.66, 16.74], [-12.59, 1.42, 16.74], [-13.56, 2.94, 16.74], [-13.97, 5.32, 16.74], [-10.94, 1.51, 16.74], [-12.88, 4.39, 16.74], [-9.99, 6.27, 16.74], [-10.05, 2.73, 17.64], [-13.59, 0.19, 17.65], [-12.15, 4.85, 18.1], [-10.65, 5.76, 18.12], [-13.59, 1.92, 18.17], [-10.04, 1.02, 18.18], [-10.66, 4.02, 18.63], [-12.16, 6.57, 18.64], [-12.19, 3.86, 19.54], [-9.65, 5.27, 19.57], [-10.6, 6.76, 19.55], [-11.84, 1.49, 19.47], [-13.04, 5.34, 19.52], [-10.77, 0.55, 19.51], [-12.91, 2.45, 19.52], [-12.13, 6.57, 20.41], [-10.66, 4.06, 20.43], [-10.07, 1.03, 20.84], [-13.6, 1.95, 20.85], [-10.65, 5.76, 21.03], [-12.16, 4.87, 21.0], [-13.57, 0.22, 21.3], [-10.03, 2.77, 21.31], [-10.15, 0.01, 22.33], [-12.59, 1.44, 22.24], [-13.55, 2.93, 22.29], [-14.28, 5.11, 21.89], [-10.98, 1.52, 22.2], [-13.06, 4.41, 22.22], [-10.03, 6.28, 22.41], [-10.12, 2.7, 22.99], [-13.53, 0.18, 23.08], [-13.58, 1.9, 23.71], [-10.37, 1.16, 23.8], [-7.8, 4.03, 36.16], [-9.86, 5.62, 35.73], [-5.26, 4.11, 35.82], [-9.24, 0.19, 36.14], [-6.9, 1.62, 35.55], [-4.64, 6.85, 35.7], [-9.72, 2.76, 34.97], [-6.87, 6.06, 34.59], [-12.13, 2.07, 34.31], [-10.01, 7.39, 33.9], [-11.76, 4.82, 33.84], [-8.44, 0.86, 33.77], [-6.86, 3.38, 33.61], [-8.97, 4.96, 33.41], [-5.89, 0.11, 33.1], [-9.97, 2.72, 32.41], [-6.01, 5.52, 32.0], [-8.15, 7.06, 31.69], [-10.88, 5.63, 31.63], [-7.52, 1.75, 31.63], [-5.04, 3.01, 31.59], [-11.3, 0.69, 31.31], [-8.13, 4.43, 30.9], [-5.2, 7.6, 30.25], [-10.43, 3.68, 29.84], [-9.14, 1.33, 29.57], [-10.02, 6.41, 29.49], [-6.66, 2.57, 29.49], [-5.19, 4.95, 29.41], [-7.32, 6.49, 29.09], [-11.77, 1.61, 28.77], [-8.31, 4.24, 28.06], [-4.3, 7.04, 27.68], [-7.26, 0.98, 27.56], [-9.18, 7.17, 27.31], [-5.66, 3.42, 27.36], [-10.95, 4.61, 27.33], [-9.63, 2.15, 27.2], [-6.33, 5.86, 26.5], [-11.83, 1.64, 25.83], [-8.66, 5.37, 25.5], [-7.47, 2.85, 25.59], [-8.8, 0.32, 25.25], [-5.01, 4.18, 24.85], [-10.66, 6.68, 24.38], [-6.33, 0.32, 25.21], [-10.03, 3.31, 24.95], [-6.67, 5.8, 23.65], [-0.24, 4.03, 36.16], [-2.3, 5.62, 35.73], [-12.82, 4.11, 35.82], [-1.68, 0.19, 36.14], [-14.46, 1.62, 35.55], [-12.21, 6.85, 35.7], [-2.15, 2.76, 34.97], [-14.43, 6.06, 34.59], [-4.57, 2.07, 34.31], [-2.45, 7.39, 33.9], [-4.19, 4.82, 33.84], [-0.88, 0.86, 33.77], [-14.42, 3.38, 33.61], [-1.4, 4.96, 33.41], [-13.45, 0.11, 33.1], [-2.41, 2.72, 32.41], [-13.57, 5.52, 32.0], [-0.59, 7.06, 31.69], [-3.32, 5.63, 31.63], [0.04, 1.75, 31.63], [-12.6, 3.01, 31.59], [-3.73, 0.69, 31.31], [-0.57, 4.43, 30.9], [-12.77, 7.6, 30.25], [-2.87, 3.68, 29.84], [-1.58, 1.33, 29.57], [-2.46, 6.41, 29.49], [-14.22, 2.57, 29.49], [-12.75, 4.95, 29.41], [0.21, 6.53, 29.15], [-4.17, 1.61, 28.78], [-0.75, 4.3, 28.05], [-11.81, 7.05, 27.68], [-14.87, 0.96, 27.55], [-1.64, 7.28, 27.25], [-13.32, 3.32, 27.26], [-3.22, 4.61, 27.13], [-2.01, 2.27, 26.97], [-13.97, 5.84, 26.76], [-4.31, 1.83, 25.81], [-0.96, 5.46, 25.35], [0.08, 2.87, 25.31], [-1.84, 0.55, 25.0], [-12.33, 4.36, 24.96], [-3.38, 6.46, 25.09], [-13.79, 0.14, 25.41], [-2.36, 3.62, 24.34], [-13.83, 6.01, 23.93]], "relaxed_positions_A": [[-7.08, 4.87, 7.04], [-5.67, 5.7, 7.04], [-5.67, 4.17, 7.57], [-7.07, 6.41, 7.58], [-7.19, 3.76, 8.35], [-4.58, 5.27, 8.36], [-5.52, 6.82, 8.33], [-6.78, 1.48, 8.1], [-8.02, 5.3, 8.38], [-5.77, 0.56, 8.46], [-7.81, 2.39, 8.45], [-7.11, 6.59, 9.29], [-5.62, 4.01, 9.29], [-5.0, 1.02, 9.71], [-8.55, 1.91, 9.71], [-5.61, 5.76, 9.78], [-7.12, 4.85, 9.8], [-8.56, 0.2, 10.26], [-5.0, 2.72, 10.26], [-5.05, 0.01, 11.15], [-7.54, 1.41, 11.16], [-8.51, 2.93, 11.15], [-8.91, 5.32, 11.2], [-5.9, 1.5, 11.16], [-7.83, 4.38, 11.16], [-4.94, 6.26, 11.15], [-5.01, 2.73, 12.05], [-8.55, 0.19, 12.06], [-7.11, 4.85, 12.51], [-5.61, 5.76, 12.53], [-8.55, 1.92, 12.58], [-5.0, 1.02, 12.59], [-5.62, 4.02, 13.04], [-7.12, 6.57, 13.05], [-7.15, 3.83, 13.95], [-4.61, 5.25, 13.95], [-5.58, 6.77, 13.95], [-6.82, 1.49, 13.95], [-8.0, 5.34, 13.95], [-5.73, 0.56, 13.95], [-7.89, 2.44, 13.95], [-7.12, 6.57, 14.85], [-5.62, 4.02, 14.86], [-5.0, 1.02, 15.31], [-8.55, 1.92, 15.32], [-5.61, 5.76, 15.37], [-7.11, 4.85, 15.38], [-8.55, 0.19, 15.84], [-5.01, 2.73, 15.84], [-4.21, 7.66, 16.74], [-7.55, 1.42, 16.74], [-8.51, 2.94, 16.74], [-8.93, 5.32, 16.74], [-5.9, 1.51, 16.74], [-7.84, 4.39, 16.74], [-4.95, 6.27, 16.74], [-5.01, 2.73, 17.64], [-8.55, 0.19, 17.65], [-7.11, 4.85, 18.1], [-5.61, 5.76, 18.12], [-8.55, 1.92, 18.17], [-5.0, 1.02, 18.18], [-5.62, 4.02, 18.63], [-7.12, 6.57, 18.64], [-7.14, 3.85, 19.55], [-4.62, 5.25, 19.56], [-5.57, 6.77, 19.55], [-6.82, 1.5, 19.53], [-8.0, 5.35, 19.54], [-5.73, 0.57, 19.56], [-7.88, 2.45, 19.52], [-7.1, 6.58, 20.44], [-5.62, 4.03, 20.48], [-5.01, 1.01, 20.93], [-8.52, 1.97, 20.9], [-5.58, 5.75, 21.01], [-7.12, 4.89, 21.0], [-8.57, 0.21, 21.4], [-5.01, 2.75, 21.51], [-4.24, 7.56, 22.33], [-7.56, 1.48, 22.33], [-8.49, 3.06, 22.35], [-8.91, 5.44, 22.69], [-5.9, 1.48, 22.38], [-7.85, 4.52, 22.34], [-5.0, 6.19, 22.42], [-4.91, 2.62, 23.32], [-8.58, 0.27, 23.13], [-8.57, 1.99, 23.74], [-4.94, 0.94, 23.75], [-2.04, 4.87, 7.04], [-0.63, 5.7, 7.04], [-0.63, 4.17, 7.57], [-2.03, 6.41, 7.58], [-2.15, 3.76, 8.35], [0.46, 5.27, 8.36], [-0.48, 6.82, 8.33], [-1.74, 1.48, 8.1], [-2.98, 5.3, 8.38], [-0.73, 0.56, 8.46], [-2.77, 2.39, 8.45], [-2.07, 6.59, 9.29], [-0.58, 4.01, 9.29], [0.04, 1.02, 9.71], [-3.51, 1.91, 9.71], [-0.56, 5.76, 9.78], [-2.08, 4.85, 9.8], [-3.52, 0.2, 10.26], [0.04, 2.72, 10.26], [-0.0, 0.01, 11.15], [-2.5, 1.41, 11.16], [-3.47, 2.93, 11.15], [-3.87, 5.32, 11.2], [-0.86, 1.5, 11.16], [-2.79, 4.38, 11.16], [0.1, 6.26, 11.15], [0.03, 2.73, 12.05], [-3.51, 0.19, 12.06], [-2.07, 4.85, 12.51], [-0.57, 5.76, 12.53], [-3.51, 1.92, 12.58], [0.04, 1.02, 12.59], [-0.58, 4.02, 13.04], [-2.08, 6.57, 13.05], [-2.11, 3.83, 13.95], [0.43, 5.25, 13.95], [-0.54, 6.77, 13.95], [-1.78, 1.49, 13.95], [-2.96, 5.34, 13.95], [-0.69, 0.56, 13.95], [-2.85, 2.44, 13.95], [-2.08, 6.57, 14.85], [-0.58, 4.02, 14.86], [0.04, 1.02, 15.31], [-3.51, 1.92, 15.32], [-0.57, 5.76, 15.37], [-2.07, 4.85, 15.38], [-3.51, 0.19, 15.84], [0.03, 2.73, 15.84], [0.83, 7.66, 16.74], [-2.51, 1.42, 16.74], [-3.47, 2.94, 16.74], [-3.89, 5.32, 16.74], [-0.86, 1.51, 16.74], [-2.8, 4.39, 16.74], [0.09, 6.27, 16.74], [0.03, 2.73, 17.64], [-3.51, 0.19, 17.65], [-2.07, 4.85, 18.1], [-0.57, 5.76, 18.12], [-3.51, 1.92, 18.17], [0.04, 1.02, 18.18], [-0.58, 4.02, 18.63], [-2.08, 6.57, 18.64], [-2.12, 3.83, 19.55], [0.42, 5.24, 19.53], [-0.55, 6.75, 19.54], [-1.8, 1.47, 19.52], [-2.97, 5.32, 19.55], [-0.71, 0.54, 19.52], [-2.86, 2.43, 19.56], [-2.1, 6.53, 20.43], [-0.61, 4.01, 20.43], [0.05, 0.99, 20.83], [-3.5, 1.89, 20.94], [-0.6, 5.73, 20.96], [-2.09, 4.83, 21.04], [-3.53, 0.13, 21.41], [-0.01, 2.71, 21.38], [-14.24, 7.58, 22.23], [-2.47, 1.31, 22.29], [-3.43, 2.93, 22.37], [-3.76, 5.44, 23.04], [-0.85, 1.43, 22.22], [-2.82, 4.38, 22.39], [0.14, 6.24, 22.24], [-0.05, 2.67, 23.13], [-3.48, 0.07, 23.22], [-3.38, 1.75, 23.78], [-0.03, 1.0, 23.66], [-12.12, 4.87, 7.04], [-10.71, 5.7, 7.04], [-10.72, 4.17, 7.57], [-12.11, 6.41, 7.58], [-12.23, 3.76, 8.35], [-9.62, 5.27, 8.36], [-10.57, 6.82, 8.33], [-11.82, 1.48, 8.1], [-13.07, 5.3, 8.38], [-10.82, 0.56, 8.46], [-12.85, 2.39, 8.45], [-12.15, 6.59, 9.29], [-10.66, 4.01, 9.29], [-10.04, 1.02, 9.71], [-13.59, 1.91, 9.71], [-10.65, 5.76, 9.78], [-12.16, 4.85, 9.8], [-13.6, 0.2, 10.26], [-10.05, 2.72, 10.26], [-10.09, 0.01, 11.15], [-12.58, 1.41, 11.16], [-13.55, 2.93, 11.15], [-13.95, 5.32, 11.2], [-10.94, 1.5, 11.16], [-12.87, 4.38, 11.16], [-9.98, 6.26, 11.15], [-10.05, 2.73, 12.05], [-13.59, 0.19, 12.06], [-12.15, 4.85, 12.51], [-10.65, 5.76, 12.53], [-13.59, 1.92, 12.58], [-10.04, 1.02, 12.59], [-10.66, 4.02, 13.04], [-12.16, 6.57, 13.05], [-12.19, 3.83, 13.95], [-9.66, 5.25, 13.95], [-10.62, 6.77, 13.95], [-11.86, 1.49, 13.95], [-13.04, 5.34, 13.95], [-10.78, 0.56, 13.95], [-12.93, 2.44, 13.95], [-12.16, 6.57, 14.85], [-10.66, 4.02, 14.86], [-10.04, 1.02, 15.31], [-13.59, 1.92, 15.32], [-10.65, 5.76, 15.37], [-12.15, 4.85, 15.38], [-13.59, 0.19, 15.84], [-10.05, 2.73, 15.84], [-9.25, 7.66, 16.74], [-12.59, 1.42, 16.74], [-13.56, 2.94, 16.74], [-13.97, 5.32, 16.74], [-10.94, 1.51, 16.74], [-12.88, 4.39, 16.74], [-9.99, 6.27, 16.74], [-10.05, 2.73, 17.64], [-13.59, 0.19, 17.65], [-12.15, 4.85, 18.1], [-10.65, 5.76, 18.12], [-13.59, 1.92, 18.17], [-10.04, 1.02, 18.18], [-10.66, 4.02, 18.63], [-12.16, 6.57, 18.64], [-12.18, 3.85, 19.53], [-9.64, 5.27, 19.56], [-10.62, 6.76, 19.55], [-11.86, 1.49, 19.5], [-13.04, 5.34, 19.54], [-10.78, 0.55, 19.51], [-12.92, 2.45, 19.52], [-12.14, 6.56, 20.43], [-10.65, 4.06, 20.43], [-10.06, 1.04, 20.85], [-13.6, 1.92, 20.86], [-10.65, 5.78, 21.05], [-12.13, 4.84, 20.99], [-13.57, 0.2, 21.36], [-10.04, 2.76, 21.32], [-10.15, 0.01, 22.31], [-12.6, 1.44, 22.28], [-13.59, 2.92, 22.26], [-14.02, 5.19, 22.29], [-10.98, 1.54, 22.21], [-12.9, 4.3, 22.25], [-10.07, 6.31, 22.47], [-10.14, 2.72, 23.02], [-13.5, 0.2, 23.17], [-13.65, 1.95, 23.7], [-10.23, 1.11, 23.72], [-7.84, 4.21, 36.28], [-9.9, 5.79, 35.84], [-5.3, 4.28, 35.94], [-9.28, 0.36, 36.25], [-6.94, 1.79, 35.67], [-4.68, 7.02, 35.82], [-9.76, 2.93, 35.08], [-6.91, 6.23, 34.71], [-12.17, 2.24, 34.42], [-10.05, 7.57, 34.02], [-11.8, 4.99, 33.96], [-8.48, 1.03, 33.89], [-6.9, 3.55, 33.73], [-9.01, 5.13, 33.52], [-5.93, 0.28, 33.21], [-10.01, 2.9, 32.53], [-6.05, 5.7, 32.11], [-8.19, 7.23, 31.81], [-10.92, 5.8, 31.75], [-7.56, 1.93, 31.75], [-5.08, 3.18, 31.7], [-11.34, 0.86, 31.43], [-8.17, 4.6, 31.02], [-5.25, 7.77, 30.37], [-10.47, 3.85, 29.96], [-9.18, 1.51, 29.69], [-10.06, 6.58, 29.61], [-6.7, 2.74, 29.61], [-5.23, 5.12, 29.53], [-7.38, 6.68, 29.22], [-11.76, 1.82, 28.87], [-8.4, 4.42, 28.17], [-4.28, 7.16, 27.79], [-7.21, 1.07, 27.65], [-9.25, 7.33, 27.39], [-5.7, 3.53, 27.42], [-10.85, 4.79, 27.39], [-9.56, 2.26, 27.24], [-6.4, 6.02, 26.78], [-11.85, 1.92, 25.98], [-8.75, 5.42, 25.6], [-7.47, 2.91, 25.66], [-8.86, 0.34, 25.32], [-4.98, 4.18, 24.93], [-11.01, 6.74, 24.73], [-6.37, 0.42, 25.28], [-10.1, 3.36, 24.97], [-6.61, 6.0, 24.06], [-0.28, 4.21, 36.28], [-2.34, 5.79, 35.84], [-12.86, 4.28, 35.94], [-1.72, 0.36, 36.25], [-14.5, 1.79, 35.67], [-12.25, 7.02, 35.82], [-2.2, 2.93, 35.08], [-14.47, 6.23, 34.71], [-4.61, 2.24, 34.42], [-2.49, 7.57, 34.02], [-4.23, 4.99, 33.96], [-0.92, 1.03, 33.89], [-14.46, 3.55, 33.73], [-1.44, 5.13, 33.52], [-13.49, 0.28, 33.21], [-2.45, 2.9, 32.53], [-13.61, 5.7, 32.11], [-0.63, 7.23, 31.81], [-3.36, 5.8, 31.75], [-0.0, 1.93, 31.75], [-12.64, 3.18, 31.7], [-3.78, 0.86, 31.43], [-0.61, 4.6, 31.02], [-12.81, 7.77, 30.37], [-2.91, 3.85, 29.96], [-1.62, 1.51, 29.69], [-2.5, 6.58, 29.61], [-14.26, 2.74, 29.61], [-12.79, 5.12, 29.53], [0.17, 6.68, 29.29], [-4.15, 1.79, 28.9], [-0.79, 4.43, 28.14], [-11.89, 7.22, 27.84], [-14.9, 1.16, 27.7], [-1.64, 7.4, 27.39], [-13.3, 3.63, 27.3], [-3.25, 4.66, 27.24], [-1.98, 2.38, 27.03], [-14.05, 6.14, 26.86], [-4.28, 1.8, 25.96], [-1.13, 5.51, 25.6], [0.16, 3.11, 25.34], [-1.75, 0.54, 25.13], [-12.34, 4.46, 24.33], [-3.49, 6.51, 25.13], [-13.88, 0.5, 25.53], [-2.33, 3.63, 24.41], [-14.13, 6.33, 24.24]], "largest_force_eV_per_A": 0.126}, "notes_on_the_results": {"warnings": ["Alone, the slab of B₄C has states deep in its gap, as a face that isn't fully reconstructed does. Its bare levels, the dipole and the work may therefore be far from a real surface's, and so may the line-up where the crystals hardly bond."]}, "run_times": ["structure search with the learned potential PET-MAD and D3 (366 atoms): 3,371 s on 16 vCPUs (AMD EPYC).", "r²SCAN+rVV10 potentials and edges of a bulk crystal in our DFT code (15 atoms): 5 s on 16 vCPUs (AMD EPYC).", "HSE06 band edges of a bulk crystal in our DFT code (15 atoms): 6 s on 16 vCPUs (AMD EPYC).", "r²SCAN+rVV10 relaxation of a slab in our DFT code, 8 runs (96 to 366 atoms): 289 to 3,715 s each on 16 vCPUs (AMD EPYC, Intel Xeon).", "r²SCAN+rVV10 single point of a slab in our DFT code, 3 runs (366 atoms): 227 to 267 s each on 60 vCPUs (AMD EPYC, Intel Xeon).", "r²SCAN+rVV10 single point of a slab in our DFT code, 4 runs (96 to 270 atoms): 72 to 125 s each on 16 vCPUs (AMD EPYC, Intel Xeon)."]}